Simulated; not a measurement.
{"formula": "Zr4NbAl3", "space_group": "I4/mcm", "property": "orbital make-up of the electronic states", "method": {"name": "r²SCAN, with Löwdin's projections of the states", "program": "our DFT code", "known_error": "In our tests on 61 crystals, our DFT code and VASP agreed within 0.05 eV on a centre and 1 point on a share nine times in ten, but another choice of orbitals often changes a share by 10 to 60% of itself, and typically moves a centre by 0.1 eV, or by 0.3 for an early metal's d and 0.7 for a metal's p."}, "notes": ["Our DFT code projects the states on free atoms' orbitals, made orthogonal by Löwdin's method, and our own script averages over energy, so counts and shares are approximate.", "A shell's centre is the mean energy of the middle 80% of its filled states, over all its element's atoms, and its marks are the means around their 10% and 90% points. Its count includes its share of the bonds, so a formally empty shell has one too.", "Energies are from the Fermi level, and states are counted down to −17 eV. A shell may have gaps between its marks, so its centre is a mean and needn't be a level. Weight in a distant band can pull a mark far out, and the centre too.", "Densities of states are of both spins, and are converged to about 5%, except beside narrow peaks and in dips. Those at the Fermi level are averaged over about 0.1 eV, so beside a steep edge they take in its tail.", "The rest of the states lies in shells that aren't named, such as most elements' outer s, or in no orbital, as between the atoms. Most metals' empty p shells aren't projected on, so their neighbours' counts and shares take in part of that weight.", "The remaining notes are on the crystal's structure and ground state.", "r²SCAN can give a metal moments that are too large, or that the real one lacks, and can choose the wrong order."], "caution": "The crystal's structure or ground state is in some doubt; see the notes after the results.", "structure": {"cell": {"a": 10.957, "c": 5.311}, "sites": [["Zr", "16k", 0.0806, 0.2224, 0], ["Nb", "4b", 0, 0.5, 0.25], ["Al", "4a", 0, 0, 0.25], ["Al", "8h", 0.1582, 0.6582, 0]], "relaxed_in": "r²SCAN", "starting_structure": "a guess, made by putting other elements into another crystal's structure, and relaxing or resizing it with learned potentials"}, "values": {"filled_shells": {"Zr 4d": {"electrons_per_atom": 3.1, "centre_eV": -1.44, "lower_mark_eV": -4.1, "upper_mark_eV": -0.3}, "Nb 4d": {"electrons_per_atom": 4.3, "centre_eV": -1.7, "lower_mark_eV": -3.7, "upper_mark_eV": -0.4}, "Al 3p": {"electrons_per_atom": 2.3, "centre_eV": -2.02, "lower_mark_eV": -4.4, "upper_mark_eV": -0.7}}, "states_at_the_fermi_level_per_eV_per_atom": 0.62, "mean_states_per_eV_per_atom_in_ranges_from_the_fermi_level": {"−1.5 to 0 eV": 1.06, "−0.3 to 0 eV": 0.77, "0 to 0.3 eV": 0.65, "0 to 1.5 eV": 0.69}, "shares_at_the_fermi_level_percent": {"Zr 4d": 61, "Nb 4d": 16, "Al 3p": 14, "the rest": 8}, "states_at_the_fermi_level_per_eV_per_atom_of_its_element": {"Zr 4d": 0.76, "Nb 4d": 0.82, "Al 3p": 0.23}}, "ground_state": {"method": "r²SCAN", "program": "our DFT code", "energy_above_hull_meV_per_atom": 19, "magnetic_order": "antiferromagnetic"}, "notes_on_the_results": {"notes": ["Within 1.5 eV of the Fermi level the density of states, per eV and atom and averaged over about 0.1 eV, is highest (1.28) at −0.70 eV. It stays above half of that from −2.23 to −0.08 eV, which reaches beyond those 1.5 eV. Within 1.5 eV of the Fermi level it is lowest (0.58) at +1.25 eV.", "The remaining notes are on the crystal's structure and ground state.", "Learned potentials relaxed some other structures of this formula and put them higher, and DFT didn't calculate them, so one may still be lower."]}, "run_times": {"this_property": ["Our DFT code, r²SCAN single point with density of states (32 atoms, 112 k-points, 468-point k-mesh for the density of states, spin-polarised): 1.9 min on 16 vCPUs (AMD EPYC)."]}}